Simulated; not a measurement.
{"property": "local vibrational modes of a defect", "host": "wurtzite GaN", "formula": "GaN", "defect": "Mn on a site of Ga paired with an interstitial H", "symbol": "Mn_Ga–H_i", "charge": "+1", "space_group_of_the_host": "P6_3mc", "series": ["Local modes of an interstitial H paired with another defect, in wurtzite GaN", "Local modes of Mn_Ga–H_i in wurtzite GaN, by charge", "Local modes of Mn_Ga–H_i(+1) across hosts"], "method": "Every value is calculated by DFT, and not measured, in the plane-wave PAW program VASP 6.6.1, and is in the meta-GGA r²SCAN unless it's under another method's name. The cell has 72 sites, on the lattice of r²SCAN in our DFT code, with one mean-value k-point, a cutoff of 500 eV and the PAW files Ga_d_GW, H_GW, Mn_pv and N_GW_new. Its charge has a uniform background, and its forces no correction for that. Each run began with a rough one in PBEsol, from neutral atoms, whose mismatch in charge can set off a BRMIX warning there. The form and spin that it starts from were the lowest at this charge in HSE06, in a search of many sites, shapes and spins in our DFT code, on an earlier build, in which this charge is stable for some Fermi levels. That leaves out states whose carrier spreads into the host's bands. Such a search misses a lower form in about 4% of cases. r²SCAN relaxed that start, and moved the light atom (H#1) by ±0.02 Å along three axes. The other force constants began as the perfect supercell's in r²SCAN, with guessed springs for new bonds. Those that a local mode needs were then calculated, by further moves along it, until at least 95% of it lay along calculated moves. That analysis is by our own code. To compare methods, the screened hybrid HSE06 and the GGAs PBEsol and RPBE were each set to relax the defect in that cell, and to move it there along the highest of those modes, up to three (only the highest of a degenerate set), allowing for a small change in their shape. All keep that one lattice. Each method's own would change its values. A stretch's anharmonic levels solve Schrödinger's equation on r²SCAN's curve along that mode alone. That leaves out its coupling to bends, rotation and the neighbours' own motion, which matters most for H between two atoms or in a strong hydrogen bond. There is no dispersion term, spin–orbit coupling, temperature or zero-point expansion of the lattice.", "lab_check": "For modes of H, r²SCAN passed a check against 43 measured lines, mostly stretches, in Si, Ge, III–V and II–VI compounds and oxides. Taking the anharmonic fundamental where one is given, it was 3.3% off on average and 12% at worst, and its changes between defects in one host were 15% off, with the right sign in all 61 that were over 3%. Ten of those stretches have only a harmonic value, which was 5% too high on average. With the same anharmonic shifts, HSE06 was about 4% off (mostly too high), PBEsol 6% (mostly too low) and RPBE 3%. Over both H and heavier atoms, 45 isotope shifts were 4.6% off. Most of the measured lines were read in abstracts, reviews and tables, and no mode in a gap of the host's bands was among them.", "known_error": "In 95 defects in oxides, nitrides and other crystals with wide gaps, a cell of about twice this size changed local modes by 0.5% on average and 2.6% at most, but for one that relaxed otherwise. A 2×2×2 k-mesh changed those of about 120 defects by 0.2% on average and 3% at most. Harder PAW files at 950 eV changed 115 defects' modes by 0.5% on average and 7% at most. Moving every atom changed three defects' by at most 0.2%. A mode near a band's edge can count as local in one cell and not in another, and one can be missed if it's weakly localised, above all in a gap, or if it lies mostly on a displaced neighbour. Under 1,000 cm⁻¹ HSE06's values, which come from its forces, are now and then rough. ", "definitions": "A local mode here lies outside the perfect crystal's phonon bands (over 1% above their top, or in a gap and 2.5% clear of them), and has at least 30% of its kinetic energy on the light atoms and their neighbours. The defect's other atoms may have modes of their own, which are given apart, and only where they were calculated and lie over 2% above the bands. The point group is that of the atoms within about 3 Å of the defect, to 0.05 Å. Modes that it makes degenerate are given as one, at their mean, since the cell's shape and its k-points can split them, and can lower the point group too. Wavenumbers are harmonic unless they're called anharmonic, and are for each element's commonest isotope. Whether a mode shows in infrared absorption or Raman scattering isn't calculated. A light atom's force constants and own wavenumbers are with every other atom held, along its three principal axes, and aren't lines of a spectrum. Its quartiles are those of the wavenumbers among which its kinetic energy along that axis is shared once all atoms move. Inside the host's bands these are rough, since they rest mostly on the perfect crystal's force constants, and are no sharp lines. A small v is a vacancy.", "structure_in_r²SCAN": {"shape": "One Mn lies 0.73 Å from a 4-fold site of Ga, with 4 N at 1.89 to 2.44 Å, 1 H at 1.92 Å and 2 Ga at 2.72 Å. One H lies between the sites, with 1 N at 1.02 Å. Those two atoms are 1.92 Å apart.", "point_group": "Cs", "atoms_Å": {"H#1": "0.000 0.000 0.000", "N#2": "0.060 0.036 1.015", "Mn#3": "0.143 0.089 -1.908", "N#4": "-1.510 -0.870 -1.855", "N#5": "1.705 -0.973 -1.885", "N#6": "0.018 1.972 -1.889"}, "largest_force_left_eV/Å": 0.01}, "electrons_in_r²SCAN": {"net_spin_μB": 4, "moments_in_the_atoms'_spheres_μB": {"N#2": 0.05, "Mn#3": 3.57}, "least_gap_within_one_spin_at_the_k_point_eV": 0.89, "energies_of_other_net_spins_above_it_unrelaxed_eV": {"2 μB": 1.21, "6 μB": 1.79}}, "top_of_the_host's_phonon_bands_in_r²SCAN": "742 cm⁻¹, from the force constants of a perfect cell of 156 sites. Those lack the long-range field of the longest longitudinal optical waves, which may lie higher, or in a gap. Without that field a gap among the optical bands can also close, and a mode in it then isn't listed.", "local_modes": [{"r²SCAN_wavenumber_cm⁻¹": 3413, "degeneracy": 1, "lies": "360% above the host's phonon bands", "motion": "It mainly stretches N#2–H#1.", "shares_of_its_kinetic_energy": {"H#1": 0.94, "N#2": 0.06}, "moves_for_a_longest_of_1": {"H#1": "-0.05 -0.03 -1.00", "N#2": "0.00 0.00 0.07"}, "changes_of_bonds_with_those_moves": {"H#1–N#2": 1.07, "H#1–Mn#3": -0.99}, "direction_of_H#1's_move": "3° from the c axis", "isotopes_in_r²SCAN": [{"change": "D in place of H at H#1", "wavenumber_cm⁻¹": 2485, "shift_cm⁻¹": -928.6, "ratio_of_H's_to_D's": 1.374}, {"change": "¹⁵N in place of ¹⁴N at N#2", "wavenumber_cm⁻¹": 3407, "shift_cm⁻¹": -6.6}], "anharmonic_in_r²SCAN": {"fundamental_cm⁻¹": 3250, "change_from_the_harmonic_%": -4.8, "first_overtone_cm⁻¹": 6337, "fundamental_with_D_cm⁻¹": 2398, "ratio_of_H's_to_D's": 1.355, "change_in_N#2–H#1_in_Å_and_energy_in_eV": ["-0.261 2.629", "-0.130 0.464", "0.000 0.000", "0.130 0.259", "0.261 0.797", "0.391 1.412"]}, "by_method_cm⁻¹": {"r²SCAN": 3413, "HSE06": 3551, "PBEsol": 3238, "RPBE": 3334, "r²SCAN on a shifted 2×2×2 k-mesh": 3407}, "methods'_range_as_%_of_their_mean": 9.3}, {"r²SCAN_wavenumber_cm⁻¹": 769, "degeneracy": 1, "lies": "4% above the host's phonon bands, but so near them that the longest longitudinal optical waves, which the cell lacks, may reach it", "motion": "H#1 moves across its bond to N#2: a bend, or wag.", "shares_of_its_kinetic_energy": {"H#1": 0.52, "N#2": 0.24, "N#4": 0.04, "N#6": 0.03}, "moves_for_a_longest_of_1": {"H#1": "-0.75 -0.66 0.11", "N#2": "0.13 0.13 0.04", "N#4": "0.04 0.03 -0.05", "N#6": "0.00 0.05 0.03"}, "changes_of_bonds_with_those_moves": {"H#1–Mn#3": 0.2}, "direction_of_H#1's_move": "84° from the c axis", "isotopes_in_r²SCAN": [{"change": "D in place of H at H#1", "no_value": "It then mixes with other modes, or no longer counts as local."}, {"change": "¹⁵N in place of ¹⁴N at N#2", "wavenumber_cm⁻¹": 764, "shift_cm⁻¹": -5.6}], "by_method_cm⁻¹": {"r²SCAN": 769, "HSE06": 782, "PBEsol": 769, "RPBE": 768, "r²SCAN on a shifted 2×2×2 k-mesh": 771}, "methods'_range_as_%_of_their_mean": 1.8}, {"r²SCAN_wavenumber_cm⁻¹": 766, "degeneracy": 1, "lies": "3% above the host's phonon bands, but so near them that the longest longitudinal optical waves, which the cell lacks, may reach it", "shares_of_its_kinetic_energy": {"H#1": 0.27, "N#2": 0.18, "N#5": 0.14, "N#6": 0.11, "Mn#3": 0.05}, "moves_for_a_longest_of_1": {"H#1": "-0.82 0.56 0.04", "N#2": "0.16 -0.14 0.02", "Mn#3": "-0.03 0.04 0.00", "N#5": "0.11 -0.14 0.08", "N#6": "0.06 -0.15 -0.06"}, "direction_of_H#1's_move": "87° from the c axis", "isotopes_in_r²SCAN": [{"change": "D in place of H at H#1", "no_value": "It then mixes with other modes, or no longer counts as local."}], "by_method_cm⁻¹": {"r²SCAN": 766, "HSE06": 772, "PBEsol": 752, "RPBE": 753, "r²SCAN on a shifted 2×2×2 k-mesh": 762}, "methods'_range_as_%_of_their_mean": 2.6}, {"r²SCAN_wavenumber_cm⁻¹": 478, "degeneracy": 1, "lies": "in the gap between the host's phonon bands, from 342 to 538 cm⁻¹", "motion": "It's mostly a motion of other atoms, with under a tenth of its kinetic energy on H#1.", "shares_of_its_kinetic_energy": {"N#2": 0.61, "H#1": 0.07, "N#4": 0.04, "N#5": 0.02}, "moves_for_a_longest_of_1": {"H#1": "0.59 0.36 0.72", "N#2": "0.04 0.02 0.82", "N#4": "0.09 0.05 0.17", "N#5": "-0.03 0.03 0.16", "N#6": "0.01 -0.03 0.13"}, "changes_of_bonds_with_those_moves": {"H#1–Mn#3": 0.7}, "isotopes_in_r²SCAN": [{"change": "D in place of H at H#1", "wavenumber_cm⁻¹": 453, "shift_cm⁻¹": -25.1, "ratio_of_H's_to_D's": 1.055}, {"change": "¹⁵N in place of ¹⁴N at N#2", "wavenumber_cm⁻¹": 468, "shift_cm⁻¹": -10.4}]}], "light_atoms_in_r²SCAN": [{"atom": "H#1", "neighbours_Å": {"N#2": 1.017, "Mn#3": 1.916}, "angle_between_them_°": 171, "nearest_N_O_or_F_that_it_faces": "N#4, at 2.54 Å from it and 3.39 Å from N#2, with an angle of 141° at the H", "principal_axes": [{"axis": "-0.05 -0.03 -1.00", "force_constant_eV/Å²": 40.7, "own_wavenumber_cm⁻¹": 3315, "quartiles_cm⁻¹": [3410, 3410, 3410]}, {"axis": "-0.87 -0.49 0.06", "force_constant_eV/Å²": 1.8, "own_wavenumber_cm⁻¹": 696, "quartiles_cm⁻¹": [630, 770, 770]}, {"axis": "0.49 -0.87 0.00", "force_constant_eV/Å²": 1.63, "own_wavenumber_cm⁻¹": 663, "quartiles_cm⁻¹": [570, 690, 740]}], "harmonic_zero_point_energy_saved_by_D_meV": 82}], "bonds_by_method_Å": {"H#1–N#2": {"r²SCAN": 1.017, "HSE06": 1.011, "PBEsol": 1.034, "RPBE": 1.024, "r²SCAN on a shifted 2×2×2 k-mesh": 1.018}, "H#1···N#4": {"r²SCAN": 2.545, "HSE06": 2.541, "PBEsol": 2.525, "RPBE": 2.507, "r²SCAN on a shifted 2×2×2 k-mesh": 2.54}}, "host_crystal": {"primitive_cell_Å": ["3.1839 0.0000 0.0000", "-1.5920 2.7574 0.0000", "0.0000 0.0000 5.1846"], "supercell_matrices": {"72 sites": [[-2, 1, 1], [2, -1, 1], [3, 3, 1]]}}, "run_times": ["r²SCAN relaxation, force constants and local modes, in VASP, in the small cell (73 atoms): 10,085 s on 16 vCPUs (Intel Xeon).", "HSE06 relaxation and displacements, in VASP, in the small cell (73 atoms): 7,424 s on 32 vCPUs (AMD EPYC).", "PBEsol relaxation and displacements, in VASP, in the small cell (73 atoms): 698 s on 16 vCPUs (AMD EPYC).", "RPBE relaxation and displacements, in VASP, in the small cell (73 atoms): 821 s on 16 vCPUs (Intel Xeon).", "r²SCAN relaxation and displacements, in VASP, in the small cell, on a 2×2×2 k-mesh (73 atoms): 3,254 s on 32 vCPUs (AMD EPYC).", "r²SCAN single point at another spin, in VASP, in the small cell, 2 runs (73 atoms): 274 to 474 s each on 16 vCPUs (AMD EPYC)."]}